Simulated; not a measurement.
{"material": "Pnma YCuS₂(100) on P-4m2 InGaSb₂(001) [zincblende (100)]", "family": "junctions of semiconductors and insulators", "design": {"substrate": "InGaSb2", "film": "YCuS2", "fit": 1}, "method": "One abrupt interface between two stoichiometric slabs in vacuum, at 0 K, with the film strained to the substrate. Indices are on the axes of each space group's standard setting. Each crystal was relaxed beforehand in r²SCAN+rVV10 in VASP. The learned potential PET-MAD ranked its faces and endings, and with D3 chose the arrangement, and but for magnetic metals and some other magnets set the film's thinning and inner displacements and each slab's far face, which DFT holds as they are. r²SCAN+rVV10 in our DFT code (PAW, 480 eV, dipole correction) relaxed up to 6 Å on each side of the interface, and the same atoms of each slab alone, for up to three pairs of endings. The values are those of the pair with the highest work of separation less the cost of its two cuts, which is the potential's less what the bare slabs gain in DFT. Band edges are those of the unstrained bulk crystals in HSE06, plus any spin–orbit shift from r²SCAN in VASP, lined up by the atoms' potentials in each slab's middle, and followed to the interface along any field there.", "check_against_measurements": {"summary": "The valence offsets were compared with published measurements on 103 pairs, whatever face was measured, and the conduction offsets on 40, many of them derived from measured gaps. They were 0.91 and 0.93 eV off (root mean square). Half of the valence offsets were within 0.38 eV, but 19 missed by over 1 eV, and the worst by 3.9 eV. Sorted afterwards, those with a face that is said to be made neutral by a partly filled plane, or with a warning of a field, did no better than predicting no change, and those with a gap of over 6 eV were about 1.2 eV off. The work and the dipole are unchecked. About a fifth of the library was added after this comparison: most of its magnets, ordered alloys and semimetals, every crystal of over 24 atoms, and those with Pr, Nd or a noble gas.", "properties": {"valence offset": {"bar": "missed, with a mean error in a change of 0.92 eV, against a bar of 0.35 and 1.76 for predicting no change", "least_change_taken_as_resolved": "0.95 eV"}, "conduction offset": {"bar": "missed, with a mean error in a change of 0.70 eV, against a bar of 0.35 and 1.42 for predicting no change", "least_change_taken_as_resolved": "0.95 eV"}}}, "warnings": ["Under this face, InGaSb₂'s ordered cell has planes with unlike shares of In and Ga, where a random alloy's are alike. So its bare levels and the values belong to this ordering and ending, and needn't be the alloy's.", "InGaSb₂ is a small ordered cell, which stands for a crystal whose mixed atoms are usually disordered. Its gap and band edges may differ from a random one's by a few tenths of an eV.", "Nothing tests how far the two crystals would react in time, or whether this interface could be grown. Other faces, endings or oxygen contents can give very different values."], "caution": "Some of these results are doubtful; see the notes after them.", "substrate": {"formula": "InGaSb2", "space_group": "P-4m2", "lattice_lengths_A": [4.445, 4.445, 6.388], "face": "(001)", "cells_in_the_ending": 2, "outer_planes_before_relaxing": "Ga, Sb₂ at 1.5 Å", "on_the_relaxed_bare_face": "each element's outermost atom lies at a depth of 0.0 Å for Sb, 0.0 Å for Ga and 1.8 Å for In", "hse06_gap_eV": 0.11, "r2scan_rvv10_gap_without_spin_orbit_coupling_eV": 0.06, "spin_orbit_coupling_included": true, "bare_ionisation_energy_eV": 4.37, "bare_electron_affinity_eV": 4.26}, "film": {"formula": "YCuS2", "space_group": "Pnma", "lattice_lengths_A": [13.398, 3.93, 6.229], "face": "(100)", "cells_in_the_ending": 1, "outer_planes_before_relaxing": "S, Y at 0.9 Å, CuS at 2.2 Å", "on_the_relaxed_bare_face": "each element's outermost atom lies at a depth of 0.0 Å for S, 1.1 Å for Y and 2.1 Å for Cu", "note": "The lattice lengths are the unstrained crystal's, and the bare levels the strained film's.", "hse06_gap_eV": 2.65, "r2scan_rvv10_gap_without_spin_orbit_coupling_eV": 1.89, "spin_orbit_coupling_included": true, "bare_ionisation_energy_eV": 6.29, "bare_electron_affinity_eV": 3.64}, "fit": "5 cells of YCuS₂(100) on 6 of InGaSb₂(001), with [001] along [110], in 118.5 Å² and 216 atoms; the film is strained by +0.9% and −4.0% in the plane and +1.3% along its normal", "values": {"valence_offset_eV": -1.87, "conduction_offset_eV": 0.67, "work_of_separation_J_per_m2": 0.45, "shortest_distance_across_A": 2.33, "interface_dipole_eV": 0.05, "alignment": "straddling (type I), with the lower conduction edge in InGaSb₂ and the higher valence edge in InGaSb₂"}, "standard_errors": {}, "definitions": {"valence_offset_eV": "The film's valence edge less the substrate's.", "conduction_offset_eV": "The film's conduction edge less the substrate's.", "work_of_separation_J_per_m2": "The energy to part the interface into two relaxed slabs, with the film still strained.", "shortest_distance_across_A": "The shortest distance between an atom of the substrate and one of the film.", "interface_dipole_eV": "How far joining raises the film's levels against the substrate's, from where a common vacuum level puts them."}, "search": ["the learned potential PET-MAD, with D3's dispersion, relaxed 32 placings of 2 pairs of endings, and has a work of separation of 0.49 J/m² for this one", "InGaSb₂(001) is made neutral by a partly filled outer plane, and ends, before relaxing and in 2 cells of its face, in Ga, Sb₂ at 1.5 Å", "YCuS₂ ends, before relaxing and in one cell of its face, in S, Y at 0.9 Å, CuS at 2.2 Å", "InGaSb₂'s indices are on its ordered cell's axes, and its (001) is the (100) face of its parent zincblende"], "other_endings": ["in the same DFT with InGaSb₂ ending in In, Sb₂ at 1.7 Å, which ranks 0.03 J/m² behind: valence offset −1.83 eV, conduction offset +0.71 eV, dipole +0.35 eV and work of separation 0.47 J/m², with a bare ionisation energy of 4.11 eV for InGaSb₂ and S–In nearest across (its joined cell's furthest atom, of In, moved 1.31 Å; less sure, for a rearranged joined cell and a rearranged bare slab)"], "bonding": "shortest distance across 2.33 Å (S–Ga, the film's atom first); contacts within 1.17 times their covalent radii and 0.7 Å of both atoms' shortest: S–Ga 3.4 per nm² at 2.33–2.62 Å, Y–Sb 3.4 per nm² at 3.31–3.41 Å", "structure": {"cell_A": [[4.445, 4.445, 0.0], [-13.334, 13.334, 0.0], [0.0, 0.0, 57.6]], "symbols": "Ga Sb Sb In In Sb Sb Ga Ga Sb Sb In In Sb Sb Ga Ga Sb Sb In In Sb Sb Ga Ga Sb Sb In In Sb Sb Ga Ga Sb Sb In In Sb Sb Ga Ga Sb Sb In In Sb Sb Ga Ga Sb Sb In In Sb Sb Ga Ga Sb Sb In In Sb Sb Ga Ga Sb Sb In In Sb Sb Ga Ga Sb Sb In In Sb Sb Ga Ga Sb Sb In In Sb Sb Ga Ga Sb Sb In In Sb Sb Ga S Y Cu S S Cu Y S S Y Cu S S Cu Y S S Y Cu S S Cu Y S S Y Cu S S Cu Y S S Y Cu S S Cu Y S S Y Cu S S Cu Y S S Y Cu S S Cu Y S S Y Cu S S Cu Y S S Y Cu S S Cu Y S S Y Cu S S Cu Y S S Y Cu S S Cu Y S S Y Cu S S Cu Y S S Y Cu S S Cu Y S S Y Cu S S Cu Y S S Y Cu S S Cu Y S", "substrate_atoms": 96, "positions_from_the_learned_potential_A": [[-2.22, 6.67, 6.73], [2.22, 4.73, 6.74], [-2.22, 4.17, 6.74], [0.0, 0.0, 8.52], [-0.0, 4.45, 8.53], [-0.0, 6.67, 10.26], [0.01, 2.23, 10.26], [-2.22, 6.67, 11.73], [-2.22, 2.22, 11.73], [2.22, 4.44, 13.21], [-2.22, 4.44, 13.21], [0.0, 0.0, 14.92], [-0.0, 4.44, 14.92], [0.0, 6.67, 16.63], [-0.0, 2.22, 16.63], [-2.22, 6.67, 18.11], [-2.22, 2.22, 18.11], [2.22, 4.44, 19.6], [-2.22, 4.44, 19.6], [0.0, 0.0, 21.31], [-0.0, 4.44, 21.31], [0.0, 6.67, 23.02], [-0.0, 2.22, 23.02], [-2.22, 6.67, 24.5], [-2.22, 2.22, 24.5], [2.36, 4.45, 25.95], [-2.25, 4.42, 26.0], [-13.27, 13.29, 27.85], [0.09, 4.39, 27.52], [-0.18, 6.5, 29.34], [0.44, 2.34, 29.45], [2.35, 6.48, 29.87], [-6.67, 11.11, 6.73], [-2.22, 9.17, 6.74], [-6.66, 8.61, 6.74], [-4.44, 4.45, 8.52], [-4.44, 8.89, 8.53], [-4.45, 11.12, 10.26], [-4.44, 6.67, 10.26], [-6.67, 11.11, 11.73], [-2.22, 11.11, 11.73], [-2.22, 8.89, 13.21], [-6.67, 8.89, 13.21], [-4.44, 4.44, 14.92], [-4.44, 8.89, 14.92], [-4.44, 11.11, 16.63], [-4.44, 6.67, 16.63], [-6.67, 11.11, 18.11], [-2.22, 11.11, 18.11], [-2.22, 8.89, 19.6], [-6.67, 8.89, 19.6], [-4.44, 4.44, 21.31], [-4.44, 8.89, 21.31], [-4.44, 11.11, 23.02], [-4.44, 6.67, 23.02], [-6.67, 11.11, 24.5], [-2.22, 11.11, 24.5], [-2.17, 8.9, 25.99], [-6.76, 8.89, 25.98], [-4.43, 4.49, 27.84], [-4.47, 8.82, 27.58], [-4.87, 11.06, 29.25], [-4.21, 6.8, 29.53], [-2.34, 11.16, 29.83], [2.22, 2.22, 6.73], [-6.67, 13.62, 6.74], [-11.11, 13.06, 6.74], [-8.89, 8.89, 8.52], [-8.89, 13.34, 8.53], [-8.89, 15.56, 10.26], [-8.88, 11.11, 10.26], [-11.11, 15.56, 11.73], [-11.11, 11.11, 11.73], [-6.67, 13.33, 13.21], [-11.11, 13.33, 13.21], [-8.89, 8.89, 14.92], [-8.89, 13.33, 14.92], [-8.89, 15.56, 16.63], [-8.89, 11.11, 16.63], [-11.11, 15.56, 18.11], [-11.11, 11.11, 18.11], [-6.67, 13.33, 19.6], [-11.11, 13.33, 19.6], [-8.89, 8.89, 21.31], [-8.89, 13.33, 21.31], [-8.89, 15.56, 23.02], [-8.89, 11.11, 23.02], [-11.11, 15.56, 24.5], [-11.11, 11.11, 24.5], [-6.62, 13.36, 25.96], [-11.18, 13.31, 25.94], [-8.93, 9.05, 27.84], [-8.91, 13.2, 27.52], [-9.25, 15.32, 29.3], [-8.67, 11.32, 29.57], [-6.78, 15.53, 30.24], [-3.86, 7.39, 50.87], [-1.55, 7.04, 49.78], [-4.45, 6.8, 48.75], [-1.67, 9.59, 48.63], [-2.54, 6.04, 47.51], [-4.2, 4.39, 47.47], [-2.75, 8.5, 46.27], [-0.3, 8.28, 45.32], [-3.86, 7.4, 44.09], [-3.65, 4.95, 43.12], [-3.28, 7.98, 41.96], [-1.61, 9.64, 41.82], [-2.53, 6.06, 40.8], [-0.86, 7.72, 40.66], [-4.94, 6.31, 39.5], [-0.28, 8.3, 38.54], [-3.83, 7.41, 37.3], [-1.36, 7.18, 36.39], [-4.33, 6.88, 35.16], [-1.58, 9.65, 35.22], [-2.44, 6.1, 33.99], [-4.14, 4.47, 34.08], [-2.6, 8.6, 32.92], [-0.22, 8.47, 31.95], [-6.53, 10.06, 50.87], [-4.22, 9.7, 49.78], [-7.12, 9.47, 48.75], [-4.33, 12.25, 48.63], [-5.21, 8.71, 47.51], [-6.87, 7.06, 47.47], [-5.42, 11.17, 46.27], [-2.97, 10.95, 45.32], [-6.53, 10.06, 44.09], [-6.31, 7.62, 43.12], [-5.94, 10.64, 41.96], [-4.28, 12.3, 41.82], [-5.19, 8.73, 40.8], [-3.53, 10.39, 40.66], [-7.6, 8.97, 39.5], [-2.94, 10.97, 38.54], [-6.5, 10.08, 37.3], [-4.05, 9.88, 36.37], [-7.14, 9.52, 35.19], [-4.35, 12.29, 34.99], [-5.12, 8.84, 33.98], [-6.71, 7.15, 34.21], [-5.44, 11.22, 32.55], [-2.83, 11.1, 32.09], [-9.19, 12.72, 50.87], [-6.88, 12.37, 49.78], [-9.78, 12.14, 48.75], [-7.0, 14.92, 48.63], [-7.88, 11.38, 47.51], [-9.53, 9.72, 47.47], [-8.08, 13.84, 46.27], [-5.64, 13.62, 45.32], [-9.2, 12.73, 44.09], [-8.98, 10.28, 43.12], [-8.61, 13.31, 41.96], [-6.95, 14.97, 41.82], [-7.86, 11.4, 40.8], [-6.2, 13.05, 40.66], [-10.27, 11.64, 39.5], [-5.61, 13.63, 38.54], [-9.16, 12.74, 37.3], [-6.71, 12.52, 36.39], [-9.69, 12.2, 35.16], [-6.9, 14.96, 35.19], [-7.83, 11.42, 33.96], [-9.52, 9.78, 33.86], [-8.02, 13.98, 32.97], [-5.77, 13.69, 31.75], [1.47, 2.06, 50.87], [-9.55, 15.04, 49.78], [0.89, 1.47, 48.75], [3.67, 4.25, 48.63], [-10.54, 14.04, 47.51], [-12.2, 12.39, 47.47], [2.58, 3.17, 46.27], [-8.3, 16.28, 45.32], [1.47, 2.06, 44.09], [-11.65, 12.95, 43.12], [2.06, 2.64, 41.96], [3.72, 4.3, 41.82], [-10.53, 14.06, 40.8], [-8.86, 15.72, 40.66], [0.4, 0.97, 39.5], [-8.28, 16.3, 38.54], [1.5, 2.08, 37.3], [-9.39, 15.24, 36.38], [0.89, 1.54, 35.2], [3.71, 4.3, 35.13], [-10.49, 14.17, 33.99], [-12.1, 12.47, 34.2], [2.44, 2.82, 32.12], [-8.12, 16.49, 32.07], [-1.19, 4.72, 50.87], [1.12, 4.37, 49.78], [-1.78, 4.14, 48.75], [1.0, 6.92, 48.63], [0.12, 3.38, 47.51], [-1.53, 1.72, 47.47], [-0.08, 5.84, 46.27], [2.36, 5.62, 45.32], [-1.19, 4.73, 44.09], [-0.98, 2.28, 43.12], [-0.61, 5.31, 41.96], [1.05, 6.97, 41.82], [0.14, 3.39, 40.8], [1.8, 5.05, 40.66], [-2.27, 3.64, 39.5], [2.39, 5.63, 38.54], [-1.16, 4.74, 37.3], [1.31, 4.52, 36.32], [-1.68, 4.17, 35.15], [1.08, 6.95, 35.08], [0.24, 3.43, 33.87], [-1.41, 1.79, 33.99], [0.01, 6.0, 32.73], [2.48, 5.43, 31.93]], "relaxed_positions_A": [[-2.22, 6.67, 6.73], [2.22, 4.73, 6.74], [-2.22, 4.17, 6.74], [0.0, 0.0, 8.52], [0.0, 4.45, 8.53], [-0.0, 6.67, 10.26], [0.01, 2.23, 10.26], [-2.22, 6.67, 11.73], [-2.22, 2.22, 11.73], [2.22, 4.44, 13.21], [-2.22, 4.44, 13.21], [0.0, 0.0, 14.92], [0.0, 4.44, 14.92], [0.0, 6.67, 16.63], [0.0, 2.22, 16.63], [-2.22, 6.67, 18.11], [-2.22, 2.22, 18.11], [2.22, 4.44, 19.6], [-2.22, 4.44, 19.6], [0.0, 0.0, 21.31], [0.0, 4.44, 21.31], [0.0, 6.67, 23.02], [0.0, 2.22, 23.02], [-2.22, 6.67, 24.5], [-2.22, 2.22, 24.5], [2.35, 4.46, 25.96], [-2.27, 4.42, 26.01], [-13.29, 13.3, 27.83], [0.08, 4.4, 27.51], [-0.2, 6.49, 29.35], [0.41, 2.34, 29.45], [2.33, 6.53, 29.9], [-6.67, 11.11, 6.73], [-2.22, 9.17, 6.74], [-6.66, 8.61, 6.74], [-4.44, 4.45, 8.52], [-4.44, 8.89, 8.53], [-4.45, 11.12, 10.26], [-4.44, 6.67, 10.26], [-6.67, 11.11, 11.73], [-2.22, 11.11, 11.73], [-2.22, 8.89, 13.21], [-6.67, 8.89, 13.21], [-4.44, 4.44, 14.92], [-4.44, 8.89, 14.92], [-4.44, 11.11, 16.63], [-4.44, 6.67, 16.63], [-6.67, 11.11, 18.11], [-2.22, 11.11, 18.11], [-2.22, 8.89, 19.6], [-6.67, 8.89, 19.6], [-4.44, 4.44, 21.31], [-4.44, 8.89, 21.31], [-4.44, 11.11, 23.02], [-4.44, 6.67, 23.02], [-6.67, 11.11, 24.5], [-2.22, 11.11, 24.5], [-2.16, 8.91, 26.0], [-6.76, 8.88, 25.99], [-4.44, 4.49, 27.85], [-4.47, 8.8, 27.57], [-4.83, 11.05, 29.26], [-4.18, 6.8, 29.57], [-2.31, 11.16, 29.85], [2.22, 2.22, 6.73], [-6.67, 13.62, 6.74], [-11.11, 13.06, 6.74], [-8.89, 8.89, 8.52], [-8.89, 13.34, 8.53], [-8.89, 15.56, 10.26], [-8.88, 11.11, 10.26], [-11.11, 15.56, 11.73], [-11.11, 11.11, 11.73], [-6.67, 13.33, 13.21], [-11.11, 13.33, 13.21], [-8.89, 8.89, 14.92], [-8.89, 13.33, 14.92], [-8.89, 15.56, 16.63], [-8.89, 11.11, 16.63], [-11.11, 15.56, 18.11], [-11.11, 11.11, 18.11], [-6.67, 13.33, 19.6], [-11.11, 13.33, 19.6], [-8.89, 8.89, 21.31], [-8.89, 13.33, 21.31], [-8.89, 15.56, 23.02], [-8.89, 11.11, 23.02], [-11.11, 15.56, 24.5], [-11.11, 11.11, 24.5], [-6.62, 13.36, 25.97], [-11.18, 13.3, 25.95], [-8.94, 9.04, 27.83], [-8.91, 13.19, 27.51], [-9.26, 15.32, 29.3], [-8.69, 11.32, 29.59], [-6.8, 15.56, 30.26], [-3.86, 7.39, 50.89], [-1.54, 7.03, 49.8], [-4.44, 6.8, 48.77], [-1.66, 9.58, 48.65], [-2.54, 6.04, 47.53], [-4.2, 4.39, 47.49], [-2.75, 8.5, 46.29], [-0.3, 8.28, 45.34], [-3.86, 7.39, 44.11], [-3.64, 4.95, 43.14], [-3.27, 7.98, 41.98], [-1.61, 9.63, 41.84], [-2.52, 6.06, 40.82], [-0.86, 7.72, 40.68], [-4.93, 6.3, 39.52], [-0.27, 8.3, 38.56], [-3.83, 7.41, 37.32], [-1.36, 7.17, 36.39], [-4.3, 6.88, 35.17], [-1.56, 9.65, 35.25], [-2.42, 6.11, 33.99], [-4.12, 4.48, 34.09], [-2.58, 8.63, 32.93], [-0.2, 8.49, 31.95], [-6.52, 10.05, 50.89], [-4.21, 9.7, 49.8], [-7.11, 9.47, 48.77], [-4.33, 12.25, 48.65], [-5.21, 8.71, 47.53], [-6.86, 7.05, 47.49], [-5.41, 11.17, 46.29], [-2.97, 10.95, 45.34], [-6.52, 10.06, 44.11], [-6.31, 7.61, 43.14], [-5.94, 10.64, 41.98], [-4.28, 12.3, 41.84], [-5.19, 8.73, 40.82], [-3.53, 10.39, 40.68], [-7.6, 8.97, 39.52], [-2.94, 10.97, 38.56], [-6.49, 10.08, 37.32], [-4.05, 9.88, 36.37], [-7.12, 9.52, 35.21], [-4.33, 12.29, 35.0], [-5.11, 8.84, 33.99], [-6.67, 7.15, 34.25], [-5.45, 11.22, 32.51], [-2.82, 11.12, 32.12], [-9.19, 12.72, 50.89], [-6.88, 12.37, 49.8], [-9.78, 12.13, 48.77], [-7.0, 14.92, 48.65], [-7.87, 11.37, 47.53], [-9.53, 9.72, 47.49], [-8.08, 13.84, 46.29], [-5.63, 13.62, 45.34], [-9.19, 12.73, 44.11], [-8.98, 10.28, 43.14], [-8.61, 13.31, 41.98], [-6.94, 14.97, 41.84], [-7.86, 11.39, 40.82], [-6.19, 13.05, 40.68], [-10.27, 11.64, 39.52], [-5.61, 13.63, 38.56], [-9.16, 12.74, 37.32], [-6.71, 12.52, 36.38], [-9.68, 12.2, 35.18], [-6.88, 14.97, 35.21], [-7.81, 11.43, 33.97], [-9.5, 9.79, 33.9], [-8.0, 13.99, 32.97], [-5.73, 13.71, 31.78], [1.48, 2.05, 50.89], [-9.54, 15.03, 49.8], [0.89, 1.47, 48.77], [3.67, 4.25, 48.65], [-10.54, 14.04, 47.53], [-12.2, 12.39, 47.49], [2.59, 3.17, 46.29], [-8.3, 16.28, 45.34], [1.48, 2.06, 44.11], [-11.64, 12.95, 43.14], [2.06, 2.64, 41.98], [3.72, 4.3, 41.84], [-10.52, 14.06, 40.82], [-8.86, 15.72, 40.68], [0.4, 0.97, 39.52], [-8.27, 16.3, 38.56], [1.51, 2.08, 37.32], [-9.39, 15.24, 36.38], [0.91, 1.54, 35.21], [3.73, 4.31, 35.16], [-10.47, 14.18, 33.99], [-12.07, 12.48, 34.24], [2.44, 2.81, 32.06], [-8.12, 16.51, 32.1], [-1.19, 4.72, 50.89], [1.12, 4.37, 49.8], [-1.78, 4.13, 48.77], [1.0, 6.92, 48.65], [0.13, 3.37, 47.53], [-1.53, 1.72, 47.49], [-0.08, 5.84, 46.29], [2.37, 5.62, 45.34], [-1.19, 4.73, 44.11], [-0.98, 2.28, 43.14], [-0.61, 5.31, 41.98], [1.06, 6.97, 41.84], [0.14, 3.39, 40.82], [1.81, 5.05, 40.68], [-2.27, 3.64, 39.52], [2.39, 5.63, 38.56], [-1.16, 4.74, 37.32], [1.32, 4.51, 36.32], [-1.68, 4.17, 35.17], [1.08, 6.96, 35.09], [0.25, 3.44, 33.88], [-1.4, 1.8, 34.04], [0.02, 6.0, 32.71], [2.49, 5.42, 31.96]], "largest_force_eV_per_A": 0.04}, "notes_on_the_results": {"warnings": ["InGaSb₂'s bare levels, and so the dipole, are those of its partly filled plane, and may be far from a real surface's. So may the line-up, where the crystals hardly bond.", "r²SCAN inverts InGaSb₂'s bands, at least with spin–orbit coupling, so its shifts are those of its p and s levels at Γ, which were told apart once beforehand. Its edges are less sure for that.", "Alone, the slab of InGaSb₂ has rearranged, moving an atom of Ga by 1.4 Å. Its bare levels are that slab's, and the work is measured against it."]}, "run_times": ["structure search with the learned potential PET-MAD and D3 (216 atoms): 456 s on 16 vCPUs (AMD EPYC).", "r²SCAN+rVV10 potentials and edges of a bulk crystal in our DFT code, 2 runs (4 to 16 atoms): 4 to 5 s each on 16 vCPUs (AMD EPYC).", "HSE06 band edges of a bulk crystal in our DFT code, 2 runs (4 to 16 atoms): 6 to 10 s each on 16 vCPUs (AMD EPYC).", "r²SCAN+rVV10 relaxation of a slab in our DFT code, 2 runs (216 atoms): 797 to 969 s each on 60 vCPUs (Intel Xeon).", "r²SCAN+rVV10 single point of a slab in our DFT code, 2 runs (216 atoms): 206 to 334 s each on 60 vCPUs (Intel Xeon).", "r²SCAN+rVV10 relaxation of a slab in our DFT code, 3 runs (96 to 120 atoms): 181 to 378 s each on 16 vCPUs (AMD EPYC, Intel Xeon).", "r²SCAN+rVV10 single point of a slab in our DFT code, 3 runs (96 to 120 atoms): 92 to 636 s each on 16 vCPUs (AMD EPYC, Intel Xeon)."]}